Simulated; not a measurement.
{"subject": "Diffusion of Al in place of Si, with one Si vacancy, along the Σ5 (310)[001] symmetric tilt boundary of NiSi2 (fluorite)", "series": ["Vacancies, alone or with a guest, diffusing along the Σ5 (310)[001] symmetric tilt boundary of NiSi2 (fluorite), in which the moving element changes", "Diffusion of Al in place of Si, with one Si vacancy, along grain boundaries of NiSi2 (fluorite), in which the boundary changes"], "method": "Plane-wave PAW r²SCAN, at a cutoff of 480 eV, with no spin–orbit coupling, zero-point energy, tunnelling or entropy. The periodic cell has 168 sites and one defect, 10.1 Å from its images. Its size is fixed, as are the atoms at its second boundary, 12.3 Å away. The perfect crystal's cell has 96 sites, and meshes that are about as dense. A learned potential proposed the defect's forms and the hops between them, some of several atoms at once, within about 4.5 Å of the boundary. An optimiser of ours then relaxed on r²SCAN's forces the forms that might be lowest, and the forms and saddles of the lowest routes, aiming at 0.03 eV/Å, on 4 k-points and with a Gaussian smearing of 0.25 eV. Those runs had no spin. It passed by those of the host's hops that the potential, corrected by the case's DFT results, put about 0.3 eV or more under their route's top. Hops in which atoms pass from site to site in a ring round the cell, or that take an antisite about half its width from the rest of the defect, were left out. Each relaxed hop was traced from end to end, in steps that move no atom by more than about 1 Å, so a short one may have no points but its ends and its top. No frequencies were calculated. Each energy is a single point on 28 k-points, with a search for lower electronic states, extrapolated from a smearing of 0.15 eV. There the program solves a few k-points and interpolates to the rest, and the search's trials take a coarser mesh. The other methods are such single points on r²SCAN's deciding structures, on 28 k-points, scaled to their own volume of NiSi2: PBEsol (360 eV, lengths × 1.0007) and RPBE (360 eV, lengths × 1.0174). Lengths, charges and moments are r²SCAN's. A route is a chain of hops that carries Al on without end, at least partly along the named direction, and its migration barrier is its highest point over that defect's lowest form. A guest and its vacancy or extra atom travel together, within about half the cell's width, so routes on which they part are left out. Of the host's atoms only Si was sent from site to site, so forms and routes with antisites weren't sought, though any that turned up count. They could raise or lower the barrier. Each migration barrier counts from the lowest state in its own cell, so where the boundary binds the mover it can have a higher one than the crystal and still carry more.", "known_errors": "In random cases without a gap, a second search, twice as hard and on another potential, changed the easiest direction's value by 0.03 eV on average (2% of the mean value), and by over 0.1 eV in 4 of 32, and the other direction's by 0.02 eV on average (1% of the mean value), and by over 0.1 eV in 3 of 32. In tests, mostly of metals' grain boundaries, a new search in a cell of about twice the area changed the easiest direction's value by 0.15 eV on average (8% of the mean value), and by over 0.1 eV in 7 of 12, and the other direction's by 0.13 eV on average (6% of the mean value), and by over 0.1 eV in 3 of 11. One ordered boundary or interface at 0 K isn't a real one, which is more disordered and has many routes. ", "lab_check": "Too few measurements could be compared to pass or fail our migration barriers in conducting compounds. The mean error of r²SCAN was 1.56 eV for 3 loosely measured activation energies of guests in films of TiN (205% of their size, with all of ours too high). Such measurements disagree widely, and a film may have open gaps between its grains.", "clean_boundary": {"method": "r²SCAN", "crystal": "fluorite", "sigma": 5, "disorientation_deg": 36.87, "energy_J_m2": 0.841, "excess_volume_A": 0.36, "roomiest_hole_radius_A": 2.58, "roomiest_hole_radius_in_the_bulk_A": 2.33, "repeat_in_coincidence_cells": 1, "found_by": "A search of 4,698 trials on interatomic potentials, ranked by the learned PET-MAD, varied the grains' slide, the boundary's number of atoms and its repeat, at the crystal's composition. r²SCAN relaxed the lowest candidates, and this is the lowest of those that ended soundly, or the simplest that ties with it."}, "doubts": ["At the boundary a lone Si vacancy's lowest form has antisites in r²SCAN. Those weren't sought systematically beside the guest, so the pair may be only metastable, and its values don't compare with that vacancy's."], "in_the_perfect_crystal": [{"defect": "Al in place of Si, with one Si vacancy", "searched": {"PET-MAD": {"starts": 105, "forms": 8, "paths": 13}, "r²SCAN": {"forms": 5, "paths": 2}}, "forms": [{"form": "A", "Al": {"neighbours_A": {"Ni": [2.39, 2.39, 2.39, 2.41], "Si": [2.68, 2.68, 2.68, 2.69, 2.69, 2.69]}, "next_atom_beyond_those_A": 3.8, "Voronoi_volume_A3": 14.4, "from_the_nearest_Si_site_A": 0.01, "Bader_charge_e": 2.2}, "emptiest_Si_site_before_it_was_emptied": {"neighbours_A": {"Ni": [2.33, 2.33, 2.33, 2.33], "Si": [2.69, 2.69, 2.69, 2.69, 2.69, 2.69]}, "next_atom_beyond_those_A": 3.81, "Voronoi_volume_A3": 14.0}, "nearest_atom_to_that_site_now_A": 2.43, "Al_to_that_A": 4.65, "over_the_lowest_form_eV": {"r²SCAN": 0.0}}, {"form": "B", "Al": {"neighbours_A": {"Ni": [2.39, 2.39, 2.39, 2.4], "Si": [2.68, 2.68, 2.68, 2.68, 2.69, 2.69]}, "next_atom_beyond_those_A": 3.81, "Voronoi_volume_A3": 14.4, "from_the_nearest_Si_site_A": 0.0, "Bader_charge_e": 2.2}, "emptiest_Si_site_before_it_was_emptied": {"neighbours_A": {"Ni": [2.33, 2.33, 2.33, 2.33], "Si": [2.69, 2.69, 2.69, 2.69, 2.69, 2.69]}, "next_atom_beyond_those_A": 3.81, "Voronoi_volume_A3": 14.0}, "nearest_atom_to_that_site_now_A": 2.43, "Al_to_that_A": 6.02, "over_the_lowest_form_eV": {"r²SCAN": 0.02}}, {"form": "C", "Al": {"neighbours_A": {"Ni": [2.39, 2.39, 2.39, 2.39], "Si": [2.68, 2.68, 2.68, 2.68, 2.76, 2.76]}, "next_atom_beyond_those_A": 3.81, "Voronoi_volume_A3": 14.6, "from_the_nearest_Si_site_A": 0.0, "Bader_charge_e": 2.18}, "emptiest_Si_site_before_it_was_emptied": {"neighbours_A": {"Ni": [2.33, 2.33, 2.33, 2.33], "Si": [2.69, 2.69, 2.69, 2.69, 2.69, 2.69]}, "next_atom_beyond_those_A": 3.81, "Voronoi_volume_A3": 14.0}, "nearest_atom_to_that_site_now_A": 2.42, "Al_to_that_A": 5.39, "over_the_lowest_form_eV": {"r²SCAN": 0.06}}, {"form": "D", "Al": {"neighbours_A": {"Ni": [2.36, 2.4, 2.4, 2.41], "Si": [2.67, 2.68, 2.68, 2.69, 2.69, 2.69]}, "next_atom_beyond_those_A": 3.8, "Voronoi_volume_A3": 14.4, "from_the_nearest_Si_site_A": 0.02, "Bader_charge_e": 2.2}, "emptiest_Si_site_before_it_was_emptied": {"neighbours_A": {"Ni": [2.33, 2.33, 2.33, 2.33], "Si": [2.69, 2.69, 2.69, 2.69, 2.69, 2.69]}, "next_atom_beyond_those_A": 3.81, "Voronoi_volume_A3": 14.0}, "nearest_atom_to_that_site_now_A": 2.41, "Al_to_that_A": 3.79, "over_the_lowest_form_eV": {"r²SCAN": 0.07}}, {"form": "E", "Al": {"neighbours_A": {"Ni": [2.38, 2.38, 2.46, 2.47], "Si": [2.67, 2.68, 2.68, 2.68, 2.8]}, "next_atom_beyond_those_A": 3.64, "Voronoi_volume_A3": 16.0, "from_the_nearest_Si_site_A": 0.13, "Bader_charge_e": 2.09}, "emptiest_Si_site_before_it_was_emptied": {"neighbours_A": {"Ni": [2.33, 2.33, 2.33, 2.33], "Si": [2.69, 2.69, 2.69, 2.69, 2.69, 2.69]}, "next_atom_beyond_those_A": 3.81, "Voronoi_volume_A3": 14.0}, "nearest_atom_to_that_site_now_A": 2.43, "Al_to_that_A": 2.56, "over_the_lowest_form_eV": {"r²SCAN": 0.26}}], "main_hops": [{"hop": 1, "between_forms": ["E", "E"], "atoms_that_move_A": [["Al", 2.44]], "Al_at_the_top": {"neighbours_A": {"Ni": [2.19, 2.19]}, "next_atom_beyond_those_A": 2.96, "Voronoi_volume_A3": 17.9, "Bader_charge_e": 1.92}, "top_over_its_two_ends_eV": {"r²SCAN": [0.98, 0.98]}, "top_over_the_lowest_form_eV": {"r²SCAN": 1.24}}, {"hop": 2, "between_forms": ["D", "E"], "atoms_that_move_A": [["Si", 2.5]], "Si_at_the_top": {"neighbours_A": {"Ni": [2.12, 2.14]}, "next_atom_beyond_those_A": 2.78, "Voronoi_volume_A3": 17.6, "Bader_charge_e": 0.6}, "top_over_its_two_ends_eV": {"r²SCAN": [1.38, 1.18]}, "top_over_the_lowest_form_eV": {"r²SCAN": 1.44}}], "lowest_route_in_any_direction": {"hops_in_a_repeat": 10, "repeat_A": 5.38, "highest_hop": 2, "migration_barrier_eV": {"r²SCAN": 1.44, "PBEsol": 1.31, "RPBE": 1.26}}}], "at_the_boundary": [{"defect": "Al in place of Si, with one Si vacancy", "searched": {"PET-MAD": {"starts": 669, "forms": 428, "paths": 925}, "r²SCAN": {"forms": 73, "paths": 51, "further_tops_looked_at": 39}}, "forms": [{"form": "A", "Al": {"height_A": 2.55, "neighbours_A": {"Ni": [2.45, 2.51, 2.51, 2.51], "Si": [2.64, 2.71, 2.72, 2.75, 2.87, 3.14]}, "next_atom_beyond_those_A": 3.49, "Voronoi_volume_A3": 16.6, "from_the_nearest_Si_site_A": 0.08, "Bader_charge_e": 2.02}, "emptiest_Si_site_before_it_was_emptied": {"height_A": 1.16, "neighbours_A": {"Ni": [2.29, 2.35, 2.35], "Si": [2.47, 2.52, 2.66, 2.71]}, "next_atom_beyond_those_A": 2.92, "Voronoi_volume_A3": 16.0}, "nearest_atom_to_that_site_now_A": 2.35, "Al_to_that_A": 4.42, "over_the_lowest_form_eV": {"r²SCAN": 0.0}}, {"form": "B", "Al": {"height_A": 2.56, "neighbours_A": {"Ni": [2.4, 2.48, 2.53, 2.53], "Si": [2.67, 2.7, 2.71, 2.75, 2.87, 3.07]}, "next_atom_beyond_those_A": 3.53, "Voronoi_volume_A3": 16.6, "from_the_nearest_Si_site_A": 0.09, "Bader_charge_e": 2.06}, "emptiest_Si_site_before_it_was_emptied": {"height_A": 1.16, "neighbours_A": {"Ni": [2.29, 2.35, 2.35], "Si": [2.47, 2.52, 2.66, 2.71]}, "next_atom_beyond_those_A": 2.92, "Voronoi_volume_A3": 16.0}, "nearest_atom_to_that_site_now_A": 2.3, "Al_to_that_A": 3.63, "host_atoms_well_off_their_sites": 1, "over_the_lowest_form_eV": {"r²SCAN": 0.02}}, {"form": "C", "Al": {"height_A": 2.55, "neighbours_A": {"Ni": [2.37, 2.49, 2.53, 2.54], "Si": [2.65, 2.7, 2.7, 2.76, 2.88, 3.08]}, "next_atom_beyond_those_A": 3.55, "Voronoi_volume_A3": 16.7, "from_the_nearest_Si_site_A": 0.09, "Bader_charge_e": 2.05}, "emptiest_Si_site_before_it_was_emptied": {"height_A": 1.16, "neighbours_A": {"Ni": [2.29, 2.35, 2.35], "Si": [2.47, 2.52, 2.66, 2.71]}, "next_atom_beyond_those_A": 2.92, "Voronoi_volume_A3": 16.0}, "nearest_atom_to_that_site_now_A": 2.32, "Al_to_that_A": 3.64, "over_the_lowest_form_eV": {"r²SCAN": 0.05}}, {"form": "D", "Al": {"height_A": 1.75, "neighbours_A": {"Ni": [2.4, 2.42, 2.43], "Si": [2.49, 2.64, 2.65, 2.72, 2.76, 2.82]}, "next_atom_beyond_those_A": 3.16, "Voronoi_volume_A3": 15.7, "from_the_nearest_Si_site_A": 0.12, "Bader_charge_e": 2.08}, "emptiest_Si_site_before_it_was_emptied": {"height_A": 1.16, "neighbours_A": {"Ni": [2.29, 2.35, 2.35], "Si": [2.47, 2.52, 2.66, 2.71]}, "next_atom_beyond_those_A": 2.92, "Voronoi_volume_A3": 16.0}, "nearest_atom_to_that_site_now_A": 2.33, "Al_to_that_A": 4.22, "over_the_lowest_form_eV": {"r²SCAN": 0.27}}, {"form": "E", "Al": {"height_A": 1.04, "neighbours_A": {"Ni": [2.34, 2.45, 2.5], "Si": [2.61, 2.64, 2.75, 2.76, 2.78, 2.81]}, "next_atom_beyond_those_A": 3.11, "Voronoi_volume_A3": 16.8, "from_the_nearest_Si_site_A": 0.22, "Bader_charge_e": 2.01}, "emptiest_Si_site_before_it_was_emptied": {"height_A": 2.63, "neighbours_A": {"Ni": [2.38, 2.39, 2.42, 2.43], "Si": [2.63, 2.71, 2.72, 2.76, 2.83]}, "next_atom_beyond_those_A": 3.25, "Voronoi_volume_A3": 15.8}, "nearest_atom_to_that_site_now_A": 2.48, "Al_to_that_A": 3.67, "over_the_lowest_form_eV": {"r²SCAN": 0.53}}, {"form": "F", "Al": {"height_A": 2.04, "neighbours_A": {"Ni": [2.33, 2.39, 2.42, 2.92], "Si": [2.42, 2.62, 2.66, 2.67, 2.7, 2.79]}, "next_atom_beyond_those_A": 3.62, "Voronoi_volume_A3": 14.6, "from_the_nearest_Si_site_A": 0.19, "Bader_charge_e": 2.12}, "emptiest_Si_site_before_it_was_emptied": {"height_A": 0.09, "neighbours_A": {"Ni": [2.19], "Si": [2.37, 2.38, 2.41, 2.48]}, "next_atom_beyond_those_A": 3.05, "Voronoi_volume_A3": 16.1}, "nearest_atom_to_that_site_now_A": 2.08, "Al_to_that_A": 4.45, "over_the_lowest_form_eV": {"r²SCAN": 0.65}}, {"form": "G", "Al": {"height_A": 2.44, "neighbours_A": {"Ni": [2.36, 2.48, 2.5, 2.58, 2.77], "Si": [2.6, 2.71, 2.77, 2.83]}, "next_atom_beyond_those_A": 3.56, "Voronoi_volume_A3": 16.5, "from_the_nearest_Si_site_A": 0.18, "Bader_charge_e": 1.92}, "emptiest_Si_site_before_it_was_emptied": {"height_A": 2.68, "neighbours_A": {"Ni": [2.3, 2.33, 2.34, 2.34], "Si": [2.61, 2.65, 2.67, 2.73, 2.74, 2.74]}, "next_atom_beyond_those_A": 3.69, "Voronoi_volume_A3": 13.9}, "nearest_atom_to_that_site_now_A": 2.42, "Al_to_that_A": 2.56, "host_atoms_well_off_their_sites": 1, "over_the_lowest_form_eV": {"r²SCAN": 0.72}}, {"form": "H", "Al": {"height_A": 2.16, "neighbours_A": {"Ni": [2.3, 2.34, 2.45], "Si": [2.48, 2.64, 2.71, 2.73, 2.84]}, "next_atom_beyond_those_A": 3.38, "Voronoi_volume_A3": 17.0, "from_the_nearest_Si_site_A": 0.27, "Bader_charge_e": 1.99}, "emptiest_Si_site_before_it_was_emptied": {"height_A": 2.63, "neighbours_A": {"Ni": [2.38, 2.39, 2.42, 2.43], "Si": [2.63, 2.71, 2.72, 2.76, 2.83]}, "next_atom_beyond_those_A": 3.25, "Voronoi_volume_A3": 15.8}, "nearest_atom_to_that_site_now_A": 2.45, "Al_to_that_A": 2.45, "over_the_lowest_form_eV": {"r²SCAN": 0.97}}, {"form": "I", "Al": {"height_A": 1.75, "neighbours_A": {"Ni": [2.38, 2.42, 2.45], "Si": [2.45, 2.61, 2.61, 2.73, 2.74, 2.95]}, "next_atom_beyond_those_A": 3.74, "Voronoi_volume_A3": 16.4, "from_the_nearest_Si_site_A": 0.1, "Bader_charge_e": 2.07}, "emptiest_Si_site_before_it_was_emptied": {"height_A": 1.1, "neighbours_A": {"Ni": [2.34, 2.35, 2.39, 2.42], "Si": [2.47, 2.53, 2.78, 2.92]}, "next_atom_beyond_those_A": 3.05, "Voronoi_volume_A3": 15.5}, "nearest_atom_to_that_site_now_A": 2.28, "Al_to_that_A": 3.18, "over_the_lowest_form_eV": {"r²SCAN": 0.97}}, {"form": "J", "Al": {"height_A": 2.67, "neighbours_A": {"Ni": [2.36, 2.37, 2.49, 2.49], "Si": [2.59, 2.63, 2.69, 2.74, 2.82]}, "next_atom_beyond_those_A": 3.44, "Voronoi_volume_A3": 15.9, "from_the_nearest_Si_site_A": 0.13, "Bader_charge_e": 2.07}, "emptiest_Si_site_before_it_was_emptied": {"height_A": 2.48, "neighbours_A": {"Ni": [2.33, 2.41, 2.42, 2.43, 2.46], "Si": [2.62, 2.67, 2.73, 2.78, 2.83]}, "next_atom_beyond_those_A": 3.51, "Voronoi_volume_A3": 14.2}, "nearest_atom_to_that_site_now_A": 2.41, "Al_to_that_A": 2.6, "host_atoms_well_off_their_sites": 1, "over_the_lowest_form_eV": {"r²SCAN": 1.12}}], "main_hops": [{"hop": 1, "between_forms": ["one that isn't listed", "H"], "atoms_that_move_A": [["Al", 2.33]], "Al_at_the_top": {"height_A": 2.43, "neighbours_A": {"Ni": [2.21, 2.22]}, "next_atom_beyond_those_A": 2.84, "Voronoi_volume_A3": 18.8, "Bader_charge_e": 1.84}, "top_over_the_lowest_form_eV": {"r²SCAN": 1.36}}, {"hop": 2, "between_forms": ["C", "E"], "atoms_that_move_A": [["Al", 3.62]], "Al_at_the_top": {"height_A": 1.02, "neighbours_A": {"Ni": [2.38, 2.6], "Si": [2.57, 2.58, 2.76, 2.86]}, "next_atom_beyond_those_A": 3.1, "Voronoi_volume_A3": 18.5, "Bader_charge_e": 1.69}, "top_over_its_two_ends_eV": {"r²SCAN": [1.32, 0.85]}, "top_over_the_lowest_form_eV": {"r²SCAN": 1.37}}, {"hop": 3, "between_forms": ["one that isn't listed", "one that isn't listed"], "atoms_that_move_A": [["Si", 2.56]], "Si_at_the_top": {"height_A": 2.29, "neighbours_A": {"Ni": [2.2, 2.21, 2.41], "Si": [2.52, 2.57]}, "next_atom_beyond_those_A": 2.8, "Voronoi_volume_A3": 16.2, "Bader_charge_e": 0.49}, "top_over_the_lowest_form_eV": {"r²SCAN": 1.42}}, {"hop": 4, "between_forms": ["F", "H"], "atoms_that_move_A": [["Si", 3.09]], "Si_at_the_top": {"height_A": 0.55, "neighbours_A": {"Ni": [2.18, 2.57], "Si": [2.29, 2.49, 2.73]}, "next_atom_beyond_those_A": 2.98, "Voronoi_volume_A3": 17.7, "Bader_charge_e": 0.25}, "top_over_its_two_ends_eV": {"r²SCAN": [0.81, 0.48]}, "top_over_the_lowest_form_eV": {"r²SCAN": 1.45}}, {"hop": 5, "between_forms": ["J", "G"], "atoms_that_move_A": [["Al", 2.43]], "Al_at_the_top": {"height_A": 2.18, "neighbours_A": {"Ni": [2.25, 2.27]}, "next_atom_beyond_those_A": 2.61, "Voronoi_volume_A3": 17.3, "Bader_charge_e": 1.91}, "top_over_its_two_ends_eV": {"r²SCAN": [0.34, 0.74]}, "top_over_the_lowest_form_eV": {"r²SCAN": 1.46}}, {"hop": 6, "between_forms": ["I", "D"], "atoms_that_move_A": [["Si", 2.83]], "Si_at_the_top": {"height_A": 0.95, "neighbours_A": {"Ni": [2.38, 2.39, 2.96], "Si": [2.46, 2.54, 2.79, 2.9]}, "next_atom_beyond_those_A": 3.14, "Voronoi_volume_A3": 18.0, "Bader_charge_e": 0.28}, "top_over_its_two_ends_eV": {"r²SCAN": [0.54, 1.24]}, "top_over_the_lowest_form_eV": {"r²SCAN": 1.51}}], "lowest_route_along_[001]": {"hops_in_a_repeat": 37, "repeat_A": {"[001]": 5.39, "[1-30]": 0.0}, "highest_hop": 6, "migration_barrier_eV": {"r²SCAN": 1.51, "PBEsol": 1.32, "RPBE": 1.27}}, "lowest_route_along_[1-30]": {"hops_in_a_repeat": 18, "repeat_A": {"[001]": 0.0, "[1-30]": 8.52}, "highest_hop": 4, "migration_barrier_eV": {"r²SCAN": 1.45, "PBEsol": 1.23, "RPBE": 1.28}}}], "result": {"in the perfect crystal": {"migration_barrier_eV": {"r²SCAN": 1.44, "PBEsol": 1.31, "RPBE": 1.26}}, "along [001]": {"migration_barrier_eV": {"r²SCAN": 1.51, "PBEsol": 1.32, "RPBE": 1.27}}, "along [1-30]": {"migration_barrier_eV": {"r²SCAN": 1.45, "PBEsol": 1.23, "RPBE": 1.28}}, "easiest_top_over_the_lowest_state_in_the_perfect_crystal_eV": {"r²SCAN": 1.92, "PBEsol": 1.56, "RPBE": 1.47}, "easiest_direction_less_the_perfect_crystal_eV": {"r²SCAN": 0.01, "PBEsol": -0.07, "RPBE": 0.01}, "with_the_segregation_energy_counted": {"about": "That difference plus the segregation energy is the change in the activation energy of the flux that this defect carries, while it's dilute and in equilibrium with the perfect crystal. A strongly bound one soon fills its sites, and then gains less. Another defect may carry more."}, "log10_rates": {"about": "The common logarithm of (kT/h) exp(−E/kT), per second, with that migration barrier as E. The prefactor is assumed, and entropies and correlation are left out, so it may be off by a few powers of ten. It's for a defect that is already there.", "at_100_C": {"easiest direction": {"r²SCAN": -6.7, "PBEsol": -3.7, "RPBE": -4.3, "spread": 3.0}, "perfect crystal": {"r²SCAN": -6.6, "PBEsol": -4.8, "RPBE": -4.1, "spread": 2.5}}, "at_400_C": {"easiest direction": {"r²SCAN": 2.3, "PBEsol": 3.9, "RPBE": 3.6, "spread": 1.6}, "perfect crystal": {"r²SCAN": 2.4, "PBEsol": 3.3, "RPBE": 3.7, "spread": 1.3}}}}, "structures": {"of": "Al in place of Si, with one Si vacancy, at the boundary, relaxed in r²SCAN", "cell_A": [[5.3861, 8.5162, 0.0], [-5.3861, 8.5162, 0.0], [0.0, 0.0, 24.5604]], "boundary_at_z_A": 12.28, "symbols": "Ni Ni Ni Ni Ni Ni Ni Ni Ni Ni Si Si Si Si Si Si Si Si Si Si Si Si Si Si Si Si Ni Ni Ni Ni Ni Ni Ni Ni Ni Ni Ni Ni Ni Ni Ni Ni Ni Ni Ni Ni Ni Ni Ni Ni Ni Ni Ni Ni Ni Ni Ni Ni Ni Ni Ni Ni Ni Ni Ni Ni Ni Ni Ni Ni Ni Ni Si Si Si Si Si Si Si Si Si Si Si Si Si Si Si Si Si Si Si Si Si Si Si Si Si Si Si Si Si Si Si Si Si Si Si Si Si Si Si Si Si Si Si Si Si Si Si Si Si Si Si Si Si Si Si Si Si Si Si Si Si Si Si Si Si Si Si Si Si Si Si Si Si Si Si Si Si Si Si Si Si Si Si Si Si Si Si Si Si Si Si Si Si Si Al", "lowest_form_A": [[2.83, 5.17, 0.98], [0.07, 2.16, 1.95], [5.24, 6.17, 22.59], [2.83, 0.36, 23.68], [1.24, 7.05, 24.38], [2.83, 13.69, 0.98], [0.07, 10.68, 1.95], [5.24, 14.68, 22.59], [2.83, 8.87, 23.68], [1.24, 15.56, 24.38], [1.49, 0.48, 1.1], [3.96, 0.62, 1.16], [1.39, 1.93, 22.72], [4.0, 2.03, 22.74], [3.91, 4.52, 23.6], [1.41, 4.79, 23.68], [4.14, 7.03, 24.36], [0.13, 2.95, 24.47], [1.49, 9.0, 1.1], [3.96, 9.14, 1.16], [1.39, 10.44, 22.72], [4.0, 10.54, 22.74], [3.91, 13.04, 23.6], [1.41, 13.3, 23.68], [4.14, 15.54, 24.36], [0.13, 11.46, 24.47], [2.79, 8.32, 3.03], [0.1, 5.72, 3.65], [2.79, 3.21, 4.51], [0.12, 0.63, 5.44], [2.78, 6.57, 6.28], [0.1, 4.03, 7.0], [2.84, 1.44, 7.94], [0.07, 7.39, 8.8], [2.81, 4.83, 9.58], [0.16, 2.37, 10.29], [2.74, 8.23, 11.29], [4.32, 1.38, 12.16], [2.52, 3.24, 13.19], [5.35, 6.4, 14.22], [2.6, 0.21, 15.31], [5.33, 2.76, 15.94], [2.58, 5.33, 16.8], [5.28, 7.88, 17.72], [2.63, 1.96, 18.55], [5.28, 4.48, 19.29], [2.58, 7.08, 20.21], [5.34, 1.12, 21.06], [2.61, 3.7, 21.84], [2.79, 16.83, 3.02], [0.1, 14.24, 3.65], [2.79, 11.74, 4.49], [0.11, 9.14, 5.44], [2.79, 15.08, 6.26], [0.1, 12.55, 7.0], [2.82, 9.98, 7.89], [0.1, 15.92, 8.76], [2.8, 13.34, 9.57], [0.18, 10.88, 10.33], [2.6, 16.68, 11.42], [4.18, 10.07, 12.12], [2.62, 11.91, 13.28], [5.18, 14.73, 14.34], [2.62, 8.74, 15.29], [5.3, 11.28, 15.97], [2.57, 13.8, 16.82], [5.27, 16.41, 17.72], [2.63, 10.47, 18.55], [5.3, 13.01, 19.28], [2.58, 15.6, 20.21], [5.35, 9.64, 21.05], [2.61, 12.22, 21.84], [1.44, 6.65, 2.03], [4.09, 6.66, 2.14], [4.1, 4.0, 2.64], [1.48, 4.0, 2.64], [1.42, 1.51, 3.69], [4.15, 1.51, 3.72], [1.42, 7.42, 4.59], [4.16, 7.44, 4.63], [1.45, 4.89, 5.33], [4.13, 4.89, 5.33], [4.13, 2.33, 6.22], [1.48, 2.32, 6.22], [4.15, 8.28, 7.12], [1.44, 8.28, 7.12], [4.15, 5.7, 7.93], [1.43, 5.7, 7.94], [1.48, 3.17, 8.69], [4.17, 3.17, 8.74], [1.46, 0.58, 9.61], [4.12, 0.61, 9.83], [4.06, 6.59, 10.44], [1.46, 6.56, 10.52], [1.48, 4.01, 11.3], [4.01, 3.7, 11.44], [1.22, 1.49, 12.08], [5.29, 5.56, 12.21], [3.77, 8.03, 13.36], [1.3, 10.35, 14.38], [3.95, 1.85, 14.33], [1.27, 1.83, 14.42], [1.27, 4.52, 14.9], [3.94, 7.01, 15.92], [1.24, 7.04, 15.9], [3.98, 1.1, 16.86], [1.24, 1.07, 16.92], [3.95, 3.65, 17.57], [1.27, 3.64, 17.6], [1.26, 6.21, 18.46], [3.92, 6.19, 18.48], [1.26, 0.25, 19.38], [3.96, 0.25, 19.4], [1.27, 2.84, 20.19], [3.98, 2.82, 20.2], [3.94, 5.36, 20.97], [1.25, 5.36, 20.99], [3.97, 7.94, 21.88], [1.31, 7.91, 22.08], [1.44, 15.17, 2.03], [4.1, 15.18, 2.14], [4.1, 12.51, 2.63], [1.47, 12.52, 2.63], [1.42, 10.02, 3.69], [4.15, 10.02, 3.72], [1.42, 15.94, 4.59], [4.16, 15.96, 4.62], [1.45, 13.4, 5.32], [4.13, 13.4, 5.32], [4.13, 10.85, 6.19], [1.47, 10.85, 6.2], [4.15, 16.79, 7.12], [1.47, 16.8, 7.11], [4.14, 14.21, 7.93], [1.44, 14.21, 7.92], [1.46, 11.68, 8.69], [4.14, 11.69, 8.71], [1.46, 9.1, 9.59], [4.14, 9.15, 9.73], [4.03, 15.1, 10.47], [1.42, 15.01, 10.47], [1.52, 12.49, 11.35], [4.05, 12.33, 11.42], [1.4, 9.97, 12.07], [5.36, 14.2, 12.24], [3.95, 16.48, 13.41], [1.44, 16.43, 13.44], [3.96, 10.38, 14.32], [1.28, 13.02, 14.92], [3.88, 12.97, 15.0], [3.94, 15.53, 16.0], [1.24, 15.53, 15.99], [3.97, 9.58, 16.87], [1.25, 9.57, 16.89], [3.94, 12.15, 17.61], [1.25, 12.13, 17.62], [1.25, 14.7, 18.5], [3.92, 14.71, 18.49], [1.26, 8.76, 19.38], [3.96, 8.76, 19.39], [1.26, 11.34, 20.19], [3.98, 11.34, 20.2], [3.94, 13.88, 20.97], [1.24, 13.86, 20.99], [3.97, 16.46, 21.88], [1.31, 16.42, 22.08], [3.92, 4.52, 14.84]], "top_of_the_easiest_route_A": [[2.83, 5.17, 0.98], [0.07, 2.16, 1.95], [5.24, 6.17, 22.59], [2.83, 0.36, 23.68], [1.24, 7.05, 24.38], [2.83, 13.69, 0.98], [0.07, 10.68, 1.95], [5.24, 14.68, 22.59], [2.83, 8.87, 23.68], [1.24, 15.56, 24.38], [1.49, 0.48, 1.1], [3.96, 0.62, 1.16], [1.39, 1.93, 22.72], [4.0, 2.03, 22.74], [3.91, 4.52, 23.6], [1.41, 4.79, 23.68], [4.14, 7.03, 24.36], [0.13, 2.95, 24.47], [1.49, 9.0, 1.1], [3.96, 9.14, 1.16], [1.39, 10.44, 22.72], [4.0, 10.54, 22.74], [3.91, 13.04, 23.6], [1.41, 13.3, 23.68], [4.14, 15.54, 24.36], [0.13, 11.46, 24.47], [2.8, 8.31, 3.01], [0.1, 5.71, 3.65], [2.82, 3.2, 4.5], [0.13, 0.61, 5.43], [2.81, 6.55, 6.24], [0.12, 4.01, 6.97], [2.86, 1.42, 7.91], [0.12, 7.35, 8.81], [2.85, 4.82, 9.48], [0.21, 2.31, 10.29], [2.59, 8.15, 11.45], [4.16, 1.5, 12.06], [2.59, 3.42, 13.07], [5.34, 6.36, 14.22], [2.59, 0.26, 15.26], [5.3, 2.8, 15.91], [2.67, 5.36, 16.85], [5.28, 7.91, 17.72], [2.62, 1.97, 18.54], [5.3, 4.49, 19.3], [2.57, 7.1, 20.22], [5.33, 1.12, 21.08], [2.6, 3.7, 21.84], [2.8, 16.82, 3.03], [0.11, 14.23, 3.65], [2.8, 11.71, 4.5], [0.14, 9.11, 5.45], [2.81, 15.06, 6.29], [0.17, 12.53, 7.0], [2.86, 9.92, 7.92], [0.1, 15.89, 8.78], [2.91, 13.29, 9.62], [0.2, 10.86, 10.28], [2.7, 16.61, 11.37], [4.29, 9.96, 12.18], [2.56, 11.86, 13.25], [5.23, 14.97, 14.28], [2.57, 8.7, 15.29], [5.13, 11.27, 16.06], [2.56, 13.86, 16.81], [5.26, 16.43, 17.74], [2.57, 10.47, 18.57], [5.29, 13.04, 19.3], [2.56, 15.6, 20.21], [5.34, 9.65, 21.04], [2.61, 12.22, 21.84], [1.44, 6.65, 2.03], [4.11, 6.65, 2.14], [4.11, 3.99, 2.63], [1.49, 3.99, 2.64], [1.44, 1.5, 3.68], [4.17, 1.49, 3.73], [1.44, 7.4, 4.58], [4.17, 7.44, 4.61], [1.47, 4.87, 5.31], [4.17, 4.86, 5.33], [4.17, 2.31, 6.2], [1.5, 2.3, 6.2], [4.18, 8.24, 7.11], [1.48, 8.24, 7.13], [4.19, 5.68, 7.88], [1.45, 5.69, 7.89], [1.49, 3.13, 8.63], [4.2, 3.14, 8.69], [1.5, 0.53, 9.6], [4.15, 0.57, 9.78], [4.02, 6.58, 10.44], [1.37, 6.4, 10.62], [4.08, 3.76, 11.32], [1.48, 1.49, 12.0], [5.33, 5.6, 12.17], [3.91, 8.03, 13.42], [1.37, 7.87, 13.45], [3.89, 1.95, 14.27], [0.58, 5.01, 12.83], [3.81, 4.54, 14.9], [3.96, 7.02, 15.95], [1.23, 6.95, 16.0], [3.95, 1.12, 16.84], [1.2, 1.13, 16.87], [3.94, 3.65, 17.58], [1.25, 3.67, 17.54], [1.27, 6.21, 18.48], [3.94, 6.21, 18.52], [1.26, 0.27, 19.36], [3.94, 0.27, 19.4], [1.26, 2.85, 20.16], [3.97, 2.82, 20.19], [3.93, 5.37, 20.97], [1.24, 5.36, 20.99], [3.97, 7.95, 21.88], [1.3, 7.91, 22.09], [1.45, 15.17, 2.03], [4.1, 15.17, 2.14], [4.11, 12.5, 2.63], [1.48, 12.51, 2.64], [1.43, 10.01, 3.69], [4.16, 10.0, 3.72], [1.44, 15.91, 4.6], [4.17, 15.94, 4.63], [1.48, 13.38, 5.32], [4.14, 13.38, 5.32], [4.15, 10.82, 6.2], [1.51, 10.81, 6.22], [4.18, 16.75, 7.14], [1.47, 16.77, 7.11], [4.18, 14.19, 7.94], [1.49, 14.19, 7.96], [1.54, 11.66, 8.71], [4.2, 11.64, 8.71], [1.48, 9.07, 9.62], [4.12, 9.1, 9.84], [4.18, 14.98, 10.58], [1.48, 14.98, 10.45], [1.55, 12.5, 11.32], [4.2, 12.32, 11.56], [1.24, 10.01, 12.09], [1.6, 3.92, 11.09], [3.94, 16.59, 13.35], [1.44, 16.48, 13.42], [3.91, 10.41, 14.36], [1.3, 10.38, 14.42], [1.29, 13.06, 14.92], [3.94, 13.07, 14.96], [3.93, 15.58, 15.99], [1.24, 15.58, 15.98], [3.91, 9.58, 16.9], [1.22, 9.58, 16.89], [3.89, 12.2, 17.65], [1.24, 12.16, 17.6], [1.24, 14.73, 18.5], [3.91, 14.72, 18.49], [1.23, 8.76, 19.4], [3.94, 8.78, 19.39], [1.24, 11.35, 20.21], [3.97, 11.35, 20.19], [3.93, 13.89, 20.98], [1.25, 13.87, 21.0], [3.96, 16.45, 21.88], [1.3, 16.43, 22.08], [1.19, 2.08, 14.39]]}, "run_times": ["search for forms and paths on the learned potential PET-MAD, 2 runs (167 atoms): 29 to 10,090 s each on 16 vCPUs (AMD EPYC 9755, Intel Xeon).", "r²SCAN relaxations of forms, paths and saddles in the DFT code, 35 runs (167 atoms): 11 to 312 s each on one H100.", "force constants on the learned potential PET-MAD, from which DFT's optimiser starts, 30 runs (167 atoms): 56 to 441 s each on 8 vCPUs (AMD EPYC, AMD EPYC 9755, Intel Xeon).", "search for forms and paths on the learned potential PET-MAD, 20 runs (95 to 167 atoms): 3 to 951 s each on 8 vCPUs (AMD EPYC, AMD EPYC 9755, Intel Xeon).", "r²SCAN single point, with a search for lower electronic states, in the DFT code, 16 runs (167 atoms): 33 to 52 s each on one H100.", "PBEsol stresses of the perfect crystal, for its lattice, in the DFT code (3 atoms): 6 s on 16 vCPUs (AMD EPYC).", "PBEsol single point, with a search for lower electronic states, in the DFT code, 5 runs (167 atoms): 19 to 31 s each on one H100.", "RPBE stresses of the perfect crystal, for its lattice, in the DFT code (3 atoms): 6 s on 16 vCPUs (AMD EPYC).", "RPBE single point, with a search for lower electronic states, in the DFT code, 5 runs (167 atoms): 20 to 23 s each on one H100.", "r²SCAN single point, with a search for lower electronic states, in the DFT code (168 atoms): 42 s on one H200.", "PBEsol single point, with a search for lower electronic states, in the DFT code (168 atoms): 24 s on one H200.", "RPBE single point, with a search for lower electronic states, in the DFT code (168 atoms): 18 s on one H200.", "r²SCAN relaxations of forms, paths and saddles in the DFT code, 6 runs (95 atoms): 128 to 312 s each on 8 vCPUs (AMD EPYC 9755, Intel Xeon 6975P-C).", "r²SCAN single point, with a search for lower electronic states, in the DFT code, 8 runs (95 to 96 atoms): 455 to 604 s each on 8 vCPUs (AMD EPYC, AMD EPYC 9755, Intel Xeon).", "PBEsol single point, with a search for lower electronic states, in the DFT code, 4 runs (95 to 96 atoms): 166 to 271 s each on 8 vCPUs (AMD EPYC, AMD EPYC 9755).", "RPBE single point, with a search for lower electronic states, in the DFT code, 4 runs (95 to 96 atoms): 197 to 240 s each on 8 vCPUs (AMD EPYC, AMD EPYC 9755)."]}